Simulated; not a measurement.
{"formula": "WNi9In2", "space_group": "P4/mmm", "property": "orbital make-up of the electronic states", "method": {"name": "r²SCAN, with Löwdin's projections of the states", "program": "our DFT code", "known_error": "In our tests on 61 crystals, our DFT code and VASP agreed within 0.05 eV on a centre and 1 point on a share nine times in ten, but another choice of orbitals often changes a share by 10 to 60% of itself, and typically moves a centre by 0.1 eV, or by 0.3 for an early metal's d and 0.7 for a metal's p."}, "notes": ["Our DFT code projects the states on free atoms' orbitals, made orthogonal by Löwdin's method, and our own script averages over energy, so counts and shares are approximate.", "A shell's centre is the mean energy of the middle 80% of its filled states, over all its element's atoms, and its marks are the means around their 10% and 90% points. Its count includes its share of the bonds, so a formally empty shell has one too.", "Energies are from the Fermi level, and states are counted down to −12 eV, or −17 for W 5d, In 5s and In 5p. A shell may have gaps between its marks, so its centre is a mean and needn't be a level. Weight in a distant band can pull a mark far out, and the centre too.", "Densities of states are of both spins, and are converged to about 5%, except beside narrow peaks and in dips. Those at the Fermi level are averaged over about 0.1 eV, so beside a steep edge they take in its tail.", "The rest of the states lies in shells that aren't named, such as most elements' outer s, or in no orbital, as between the atoms. Most metals' empty p shells aren't projected on, so their neighbours' counts and shares take in part of that weight.", "These states are calculated without spin–orbit coupling, which would split In 5p and W 5d."], "values": {"filled_shells": {"W 5d": {"electrons_per_atom": 5.0, "centre_eV": -4.07, "lower_mark_eV": -5.7, "upper_mark_eV": -1.6}, "Ni 3d": {"electrons_per_atom": 8.9, "centre_eV": -2.02, "lower_mark_eV": -3.9, "upper_mark_eV": -0.7}, "In 5s": {"electrons_per_atom": 1.3, "centre_eV": -6.82, "lower_mark_eV": -9.3, "upper_mark_eV": -2.5}, "In 5p": {"electrons_per_atom": 2.5, "centre_eV": -4.13, "lower_mark_eV": -7.3, "upper_mark_eV": -1.7}}, "states_at_the_fermi_level_per_eV_per_atom": 0.24, "mean_states_per_eV_per_atom_in_ranges_from_the_fermi_level": {"−1.5 to 0 eV": 1.67, "−0.3 to 0 eV": 0.49, "0 to 0.3 eV": 0.42, "0 to 1.5 eV": 0.63}, "shares_at_the_fermi_level_percent": {"Ni 3d": 71, "In 5p": 11, "W 5d": 8, "In 5s": 2, "the rest": 9}, "states_at_the_fermi_level_per_eV_per_atom_of_its_element": {"W 5d": 0.22, "Ni 3d": 0.23, "In 5s": 0.027, "In 5p": 0.16}}, "structure": {"cell": {"a": 3.659, "c": 10.972}, "sites": [["W", "1a", 0, 0, 0], ["Ni", "1c", 0.5, 0.5, 0], ["Ni", "2e", 0, 0.5, 0.5], ["Ni", "2h", 0.5, 0.5, 0.3284], ["Ni", "4i", 0, 0.5, 0.1547], ["In", "2g", 0, 0, 0.3321]], "relaxed_in": "r²SCAN", "starting_structure": "a guess, made by putting other elements into a structure that a learned potential had relaxed, and scaling its cell"}, "ground_state": {"method": "r²SCAN", "program": "our DFT code", "energy_above_hull_meV_per_atom": 26, "magnetic_order": "none"}, "notes_on_the_results": {"notes": ["Within 1.5 eV of the Fermi level the density of states, per eV and atom and averaged over about 0.1 eV, is highest (2.51) at −1.05 eV. Within 1.5 eV of the Fermi level it is lowest (0.24) at the Fermi level."]}, "run_times": {"this_property": ["Our DFT code, r²SCAN single point with density of states (12 atoms, 400 k-points, 1,944-point k-mesh for the density of states): 49 s on 16 vCPUs (Intel Xeon)."]}}